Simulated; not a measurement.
{"series": "Pairs of N on a site of O with a defect on a site of O in cuprite Cu2O, at the charge +1", "what_changes": "the partner", "about": "These values are gathered from the members' own records, and the series may have further members that aren't given here. A pair of members is compared in the methods that have both. The methods disagree on it if two put it in opposite orders, each by more than any stated margin, and it's otherwise too close to tell if one is within that margin. Signs are counted likewise. A percentage is null where the mean size is within the margin. Agreement between methods doesn't show that they're right.", "quantities": [{"quantity": "the relaxation volume with the Fermi level tied to the conduction band's edge, in Å³", "methods_and_checks": ["Plane-wave PAW DFT, from supercells' stresses, with each method on its own lattice. Against measurements, and as a share of their mean size, HSE06 missed the volumes of 12 dopants in Si, Ge, GaAs and diamond by 20% on average, the pressure shifts of 16 levels in Si, Ge, GaAs and InP by 19%, and the traceless dipoles of 6 defects in Si and diamond by 26%, with every clear sign right. Most of those levels' shifts are largely the band's own. No other host was checked, and so no oxide or nitride."], "members": [{"member": "Cl on a site of O", "HSE06": 19.4, "DD-r²SCAN": 15.8, "HSEsol": 16.6}, {"member": "N on a site of O", "HSE06": 0.6, "DD-r²SCAN": 0.6, "r²SCAN": 0.4}], "agreement": {"margin": 0.7, "all methods": {"on_each_member's_sign": {"agree": 1, "disagree": 0, "too_close_to_tell": 1}, "on_each_pair's_order": {"agree": 1, "disagree": 0}}, "DD-r²SCAN against HSE06": {"on_each_member's_sign": {"agree": 1, "disagree": 0, "too_close_to_tell": 1}, "on_each_pair's_order": {"agree": 1, "disagree": 0}, "mean_difference": -1.8, "mean_absolute_difference_as_percent_of_the_mean_size": 18.0, "mean_absolute_difference_in_changes_between_members_as_percent_of_their_mean_size": 19.1}}}]}